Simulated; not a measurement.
{"material": "perovskite CaTiO₃ with 2 La for Ca and 2 Ga for Ti in 8 formula units, with its cations in a quasi-random order, stress-free", "wanted": "its energy against competing phases", "series": ["perovskite ATiO₃ with 2 La for A and 2 Ga for Ti in 8 formula units, with its cations in a quasi-random order, stress-free: A changes", "perovskite CaTiO₃ with 2 La for Ca and 2 M for Ti in 8 formula units, with its cations in a quasi-random order, stress-free: M changes", "perovskite CaTiO₃ with 2 La for Ca in 8 formula units, made neutral, with its cations in a quasi-random order, stress-free: what makes it neutral changes", "perovskite CaTiO₃ with n times 1 La for Ca and 1 Ga for Ti, with its cations in a quasi-random order, stress-free: the share changes"], "method": "Plane-wave PAW DFT in VASP 6.6.1 (a patched build, r10), at 0 K and without spin, in a neutral periodic cell, Ca₆La₂Ti₆Ga₂O₂₄. It has a cutoff of 600 eV, mostly the GW potentials, a correction for Pulay stress, and 8 k-points, moved a quarter of a step off Γ. Its cations' order is the one in that cell whose pair correlations are nearest to a random alloy's. The learned potential PET-MAD searched for distortions from 34 shaken starts, and PBEsol relaxed its lowest 3 minima and went on from the lowest. As the cell repeats, its added La and Ga atoms form endless rows of sites under 4 Å apart. Each functional relaxed the atoms and the lattice itself, and went on downhill wherever a vibration at Γ was unstable, alone or with a strain, whose stiffness was taken from the learned potential. So only distortions with this cell's period were tried. Each other phase has its own search and relaxations, in a cell and on a k-mesh of its own. HSE06's energies are for the r²SCAN+rVV10 structures, as PBEsol's on a fine k-mesh plus the hybrid's change from it on a coarse one.", "definitions": "A formula unit is that of the undoped host, CaTiO₃, with its share of any added or missing atoms. Energies have no zero-point or thermal part, and no surfaces. A cell's framework is the bonds of the cations on Ti's sites, up to 1.3 times each one's mean length. The cell counts as its phase while it keeps most of the ideal framework's bonds, gains few others, and keeps roughly its shape, so it may be tilted, distorted, or rebuilt around a dopant. Coordinations are Hoppe's effective ones. Other compounds of these elements, which weren't tried, may lie lower.", "known_errors": ["These energies have no check against measurements for such oxides.", "In four cases, finer k-meshes moved these energies by up to 1.5 meV per formula unit (6% of that difference), and HSE06's by up to 4 meV (1% of that one).", "A doped cell is one arrangement, and not an average over them. So the arrangement, and the cell's shape, can decide the sign of a change, and of a trend with the share.", "The learned potential slightly favours polar forms. Of the first 135 cells that were searched again from another seed, two ended lower, by 1 and 4 meV per formula unit. "], "a_formula_unit_could_split_into": {"perovskite CaTiO₃": 0.75, "perovskite LaGaO₃": 0.25}, "its energy over the compounds into which it could split, in meV per formula unit": {"r²SCAN+rVV10": 31.9, "PBEsol": 17.8, "LDA": 26.3, "HSE06": 17.7, "methods_agree_on_the_sign": "yes"}, "each_phase_in_r²SCAN+rVV10": {"perovskite": {"space_group": "Pm", "a_b_c_A": [3.829, 3.841, 3.837], "volume_per_formula_unit_A3": 56.41, "mean_bond_A_and_coordination": {"La": [2.543, 8.5], "Ca": [2.491, 7.7], "Ti": [1.951, 5.9], "Ga": [1.978, 6.0]}, "framework's_bonds": {"ideal": 48, "lost": 0, "new": 0}, "largest_shift_from_an_ideal_site_A": 0.45, "HSE06_gap_eV": 3.85}, "perovskite CaTiO₃": {"space_group": "Pnma", "a_b_c_A": [3.813, 3.813, 3.802], "volume_per_formula_unit_A3": 55.25, "mean_bond_A_and_coordination": {"Ca": [2.462, 7.7], "Ti": [1.953, 6.0]}, "framework's_bonds": {"ideal": 24, "lost": 0, "new": 0}, "largest_shift_from_an_ideal_site_A": 0.44, "HSE06_gap_eV": 3.97}, "perovskite LaGaO₃": {"space_group": "Pnma", "a_b_c_A": [3.891, 3.891, 3.883], "volume_per_formula_unit_A3": 58.8, "mean_bond_A_and_coordination": {"La": [2.592, 8.6], "Ga": [1.977, 6.0]}, "framework's_bonds": {"ideal": 24, "lost": 0, "new": 0}, "largest_shift_from_an_ideal_site_A": 0.39, "HSE06_gap_eV": 5.5}}, "run_times": ["a search with the learned potential PET-MAD, 3 runs (20 to 40 atoms): 93 to 224 s each on 16 vCPUs (AMD EPYC).", "PBEsol relaxation in VASP, 4 runs (40 atoms): 345 to 832 s each on 32 vCPUs (AMD EPYC, Intel Xeon).", "PBEsol forces on displaced atoms in VASP, 8 runs (40 atoms): 1,169 to 2,299 s each on 32 vCPUs (AMD EPYC, Intel Xeon).", "r²SCAN+rVV10 relaxation in VASP (40 atoms): 1,268 s on 32 vCPUs (AMD EPYC).", "PBEsol permittivity and Born charges by perturbation theory in VASP, 2 runs (40 atoms): 1,642 to 1,727 s each on 32 vCPUs (AMD EPYC).", "r²SCAN+rVV10 forces on displaced atoms in VASP, 6 runs (40 atoms): 846 to 1,306 s each on 32 vCPUs (AMD EPYC, Intel Xeon).", "r²SCAN+rVV10 forces on a crystal that slides across the grid in VASP, 4 runs (20 to 40 atoms): 327 to 1,840 s each on 16 vCPUs (AMD EPYC, Intel Xeon).", "r²SCAN+rVV10 relaxation under constant forces in VASP, 5 runs (40 atoms): 1,082 to 2,488 s each on 32 vCPUs (AMD EPYC).", "r²SCAN+rVV10 levels on a fine mesh in VASP (40 atoms): 1,006 s on 32 vCPUs (AMD EPYC).", "PBEsol relaxation under constant forces in VASP, 2 runs (40 atoms): 505 to 799 s each on 32 vCPUs (AMD EPYC).", "PBEsol levels on a fine mesh in VASP, 2 runs (40 atoms): 368 to 543 s each on 32 vCPUs (AMD EPYC, Intel Xeon).", "LDA relaxation in VASP (40 atoms): 750 s on 32 vCPUs (AMD EPYC).", "LDA forces on displaced atoms in VASP, 3 runs (40 atoms): 217 to 1,497 s each on 32 vCPUs (AMD EPYC, Intel Xeon).", "LDA permittivity and Born charges by perturbation theory in VASP (40 atoms): 1,287 s on 32 vCPUs (AMD EPYC).", "LDA relaxation under constant forces in VASP, 2 runs (40 atoms): 426 to 519 s each on 32 vCPUs (AMD EPYC).", "LDA levels on a fine mesh in VASP (40 atoms): 546 s on 32 vCPUs (AMD EPYC).", "HSE06 single point in VASP, 3 runs (20 to 40 atoms): 429 to 1,664 s each on 32 vCPUs (AMD EPYC).", "dielectric-dependent hybrid single point in VASP (40 atoms): 860 s on 32 vCPUs (AMD EPYC).", "PBEsol relaxation in VASP, 5 runs (20 atoms): 103 to 456 s each on 16 vCPUs (AMD EPYC, Intel Xeon).", "PBEsol forces on displaced atoms in VASP, 4 runs (20 atoms): 582 to 747 s each on 16 vCPUs (AMD EPYC).", "r²SCAN+rVV10 relaxation in VASP, 2 runs (20 atoms): 630 to 1,291 s each on 16 vCPUs (AMD EPYC).", "PBEsol permittivity and Born charges by perturbation theory in VASP, 2 runs (20 atoms): 640 to 872 s each on 16 vCPUs (AMD EPYC).", "r²SCAN+rVV10 forces on displaced atoms in VASP, 6 runs (20 atoms): 498 to 1,835 s each on 16 vCPUs (AMD EPYC, Intel Xeon).", "LDA relaxation in VASP, 2 runs (20 atoms): 128 to 141 s each on 16 vCPUs (AMD EPYC).", "LDA forces on displaced atoms in VASP, 4 runs (20 atoms): 151 to 623 s each on 16 vCPUs (AMD EPYC, Intel Xeon).", "PBEsol levels on a fine mesh in VASP, 2 runs (20 atoms): 107 to 323 s each on 16 vCPUs (AMD EPYC, Intel Xeon)."]}